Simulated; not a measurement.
{"series": "Pairs of a vacancy of O with a defect on a site of Ga in β-Ga2O3, at the charge 0", "what_changes": "the partner", "about": "These values are gathered from the members' own records, and the series may have further members that aren't given here. A pair of members is compared in the methods that have both. The methods disagree on it if two put it in opposite orders, each by more than any stated margin, and it's otherwise too close to tell if one is within that margin. Signs are counted likewise. A percentage is null where the mean size is within the margin. Agreement between methods doesn't show that they're right.", "quantities": [{"quantity": "the relaxation volume, in Å³", "methods_and_checks": ["Plane-wave PAW DFT, from supercells' stresses, with each method on its own lattice. Against measurements, and as a share of their mean size, HSE06 missed the volumes of 12 dopants in Si, Ge, GaAs and diamond by 20% on average, the pressure shifts of 16 levels in Si, Ge, GaAs and InP by 19%, and the traceless dipoles of 6 defects in Si and diamond by 26%, with every clear sign right. Most of those levels' shifts are largely the band's own. No other host was checked, and so no oxide or nitride."], "members": [{"member": "In on a site of Ga", "HSE06": 3.6, "DD-r²SCAN": 3.2, "r²SCAN": 3.3}, {"member": "Li on a site of Ga", "HSE06": 1.5, "DD-r²SCAN": 1.4, "r²SCAN": 1.3}, {"member": "a vacancy of Ga", "HSE06": -3.6, "DD-r²SCAN": -3.8, "r²SCAN": -4.2}], "agreement": {"margin": 0.7, "all methods": {"on_each_member's_sign": {"agree": 3, "disagree": 0}, "on_each_pair's_order": {"agree": 3, "disagree": 0}}, "DD-r²SCAN against HSE06": {"on_each_member's_sign": {"agree": 3, "disagree": 0}, "on_each_pair's_order": {"agree": 3, "disagree": 0}, "mean_difference": -0.233, "mean_absolute_difference_as_percent_of_the_mean_size": 8.0, "mean_absolute_difference_in_changes_between_members_as_percent_of_their_mean_size": 4.2}, "r²SCAN against HSE06": {"on_each_member's_sign": {"agree": 3, "disagree": 0}, "on_each_pair's_order": {"agree": 3, "disagree": 0}, "mean_difference": -0.367, "mean_absolute_difference_as_percent_of_the_mean_size": 12.6, "mean_absolute_difference_in_changes_between_members_as_percent_of_their_mean_size": 5.6}}}]}